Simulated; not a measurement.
{"formula": "K3Tl3PtO8", "space_group": "R-3m", "property": "orbital make-up of the electronic states", "method": {"name": "r²SCAN, with Löwdin's projections of the states", "program": "our DFT code", "known_error": "In our tests on 61 crystals, our DFT code and VASP agreed within 0.05 eV on a centre and 1 point on a share nine times in ten, but another choice of orbitals often changes a share by 10 to 60% of itself, and typically moves a centre by 0.1 eV, or by 0.3 for an early metal's d and 0.7 for a metal's p."}, "notes": ["Our DFT code projects the states on free atoms' orbitals, made orthogonal by Löwdin's method, and our own script averages over energy, so counts and shares are approximate.", "A shell's centre is the mean energy of the middle 80% of its filled states, over all its element's atoms, and its marks are the means around their 10% and 90% points. Its count includes its share of the bonds, so a formally empty shell has one too.", "What a shell has below the lowest energy that is counted, as in the 2s bands of N, O and F, is left out, so its count can be short.", "Energies are from the valence-band top, and states are counted down to −12 eV, or −17 for K 3p and Tl 6s. A shell may have gaps between its marks, so its centre is a mean and needn't be a level. Weight in a distant band can pull a mark far out, and the centre too.", "The shares of the highest filled and the lowest empty state are means over any states that are degenerate with them. Those within 0.3 eV can differ, since a flatter band nearby can outweigh that state.", "The rest of the states lies in shells that aren't named, such as most elements' outer s, or in no orbital, as between the atoms. At the lowest empty state it is so large that the named shells are a poor description. Most metals' empty p shells aren't projected on, so their neighbours' counts and shares take in part of that weight.", "These states are calculated without spin–orbit coupling, which would split Pt 5d and Tl 6p.", "The remaining notes are on the crystal's structure and ground state.", "In our tests on compounds of Rh, Ir, Pd, Pt or Au with oxygen or a halogen, the gap in r²SCAN was typically 30 to 50% narrower than HSE06's, which may itself be too wide.", "With spin–orbit coupling a gap in r²SCAN is usually too narrow, so it needn't be nearer the real one than the gap without."], "values": {"filled_shells": {"K 3p": {"electrons_per_atom": 5.9, "centre_eV": -12.65, "lower_mark_eV": -13.0, "upper_mark_eV": -12.4}, "Tl 6s": {"electrons_per_atom": 0.9, "centre_eV": -5.31, "lower_mark_eV": -6.2, "upper_mark_eV": -2.5}, "Tl 6p": {"electrons_per_atom": 0.7, "centre_eV": -3.19, "lower_mark_eV": -5.7, "upper_mark_eV": -1.2}, "Pt 5d": {"electrons_per_atom": 7.6, "centre_eV": -3.41, "lower_mark_eV": -5.7, "upper_mark_eV": -0.3}, "O 2p": {"electrons_per_atom": 4.9, "centre_eV": -2.49, "lower_mark_eV": -5.5, "upper_mark_eV": -0.7}}, "shares_within_0.3_eV_of_the_valence_band_top_percent": {"O 2p": 62, "Pt 5d": 30, "Tl 6s": 2, "Tl 6p": 1, "the rest": 4}, "shares_within_0.3_eV_of_the_conduction_band_bottom_percent": {"O 2p": 36, "Tl 6s": 17, "Pt 5d": 8, "the rest": 39}, "shares_of_the_highest_filled_state_percent": {"O 2p": 71, "Pt 5d": 21, "Tl 6s": 3, "the rest": 5}, "shares_of_the_lowest_empty_state_percent": {"O 2p": 33, "Tl 6s": 14, "Pt 5d": 10, "the rest": 44}}, "structure": {"cell": {"a": 6.751, "c": 18.43}, "sites": [["K", "9d", 0.5, 0, 0.5], ["Tl", "9e", 0.5, 0, 0], ["Pt", "3a", 0, 0, 0], ["O", "6c", 0, 0, 0.2681], ["O", "18h", 0.1473, 0.8527, 0.0582]], "relaxed_in": "r²SCAN", "starting_structure": "a guess, made by putting other elements into another crystal's structure, and relaxing or resizing it with learned potentials"}, "ground_state": {"method": "r²SCAN", "program": "our DFT code", "energy_above_hull_meV_per_atom": 0, "magnetic_order": "none"}, "notes_on_the_results": {"notes": ["The highest energy at which K 3p holds most of the states is −12.39 eV, and the next band begins 1.65 eV above that."]}, "run_times": {"this_property": ["Our DFT code, r²SCAN single point with density of states (15 atoms, 5×5×5 k-mesh, 10×10×10 k-mesh for the density of states): 21 s on 16 vCPUs (Intel Xeon)."]}}